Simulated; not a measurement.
{"property": "nucleation of a metal on a surface: a small cluster, flat against heaped", "metal": "Pt", "atoms": 3, "substrate": "bare tetragonal W₂N(001), of the β-Mo₂N type", "series": ["Pt clusters on bare tetragonal W₂N(001), of the β-Mo₂N type, by the number of atoms", "Clusters of 3 atoms on bare tetragonal W₂N(001), of the β-Mo₂N type, by the metal", "Clusters of 3 Pt atoms, by the substrate"], "slab": "The slab was cut from the bulk crystal, with 4 atomic layers. The lowest 2 are held at the bulk's places. Its cell has 96 atoms. This ordered crystal is a model of the cubic phase, whose N atoms are disordered. So a structure in which the slab's atoms have moved far can count some of that gain as binding.", "method": "Plane-wave PAW DFT, with a dipole correction, a 3×3 k-mesh and 0.15 eV of Gaussian smearing, from which the energies are extrapolated to none. PBEsol (cutoff 510 eV) chose the structures. r²SCAN+rVV10 (570 eV) and RPBE (510 eV) relaxed those again wherever they give a value, with no wider search. All are on r²SCAN+rVV10's lattice. In the DFT code each final energy had a search for lower electronic states with collinear spins, which doesn't try every magnetic order. There is no spin–orbit, zero-point or thermal term, and no vibrations were calculated. The free atom is in each method's lowest state, which needn't be the real atom's.", "search": "The learned potentials PET-MAD-S v1.6.0 and PET-OMat-S v1.0.0 (with D3) and a third one relaxed 370 random, grown and altered starts, and any that split or came within 4.3 Å of its periodic image was dropped. PBEsol at 450 eV on a 2×2 k-mesh shifted off Γ began to relax 17 of their low structures, and went on with 9, of which 5 had the full settings. A potential also chose some of the relaxations' steps, but every structure here ends on DFT's own forces (at most 0.06 eV/Å, or 0.08 in the other relaxed methods).", "definitions": "A cluster is heaped if an atom sits on top of others, or stands over 1.2 Å above one and clearly further from the slab, so an upright one counts. Any other is called flat, and can be tilted, puckered or even three-dimensional. Either may be a saddle. One under which a bond of the slab has parted counts apart, as reacted. Reactions, alloying and defects weren't searched for. But for their difference, the energies are of the lower of flat and heaped, and a positive binding is a gain.", "known_errors": "This method missed our own marks against measurements. In r²SCAN+rVV10, dimers' binding on metals had a median error of 47% (0.09 eV; always guessing the measured median gives 34%), too strong in 6 of 14, with the right sign in 10 of 11 changes over 0.1 eV. Lone atoms' binding, nearly all on metals, had a median error of 26% (0.53 eV; always guessing the measured median gives 15%), too strong in 21 of 26, with the right sign in 48 of 62 changes over 0.1 eV. Whether the flat cluster of six is the lower gave the observed wetting in 50 of 59 pairs, and wrongly said 'wets' in 9 and 'does not wet' in 0, while guessing that metals alone are wetted gets 50. No nitride, silica or passivated face was among these. A search of twice the effort from another seed, on 25 random pairs of this sort, ended over 0.1 eV lower for 8 of 129 structures and as much higher for 1 (by at most 1.2 eV, or 11% of that one's binding against free atoms). It found 6 forms that the first hadn't, and missed 3. With a denser mesh (and a metal one layer thicker) or a wider sheet, the binding per atom of 12 clusters of four against free atoms moved by at most 0.09 eV (2%). Heaped less flat moved by at most 0.11 eV (10% of its mean size), but for one case whose new search missed the lowest heap, by 2.0 eV.", "doubts": ["Some of these results are doubtful; see the notes after them."], "note": "Its flat form's atoms differ in height by 1.0 Å, so that form isn't a level layer.", "energies_eV": {"binding per atom, against lone adatoms": {"PBEsol": -0.28, "r²SCAN+rVV10": -0.28, "RPBE": -0.35}, "binding of the last atom, against a lone adatom": {"PBEsol": 0.47, "r²SCAN+rVV10": 0.5}, "energy per atom over the bulk metal": {"PBEsol": -0.14, "r²SCAN+rVV10": -0.2, "RPBE": -0.36}, "binding per atom, against free atoms": {"PBEsol": 6.56, "r²SCAN+rVV10": 6.31, "RPBE": 5.19}}, "agreement_on_the_sign": {"binding per atom, against lone adatoms": "all 3 methods agree"}, "changes_of_form": ["In r²SCAN+rVV10 the heaped cluster didn't converge."], "reacted_over_the_lowest_intact_in_PBEsol_eV": -1.02, "structures_in_PBEsol": {"surface_cell_ang": [[12.1, 0.0], [0.0, 12.1]], "flat": {"shape": "planar", "raised_atoms": 0, "distances_between_neighbours_ang": [2.52, 2.52], "each_atom's_nearest_in_the_slab_ang": ["W 2.53", "W 2.63, W 2.64, W 2.64, W 2.78", "W 2.64, W 2.64, W 2.64, W 2.78"], "heights_over_the_clean_slab's_highest_atom_but_H_ang": [2.39, 1.4, 1.4], "largest_move_of_a_slab_atom_but_H_ang": 0.22, "bader_charge_e": -1.81, "atoms'_Hirshfeld_moments_muB": [0.0, 0.0, 0.0], "moment_of_the_cell_muB": 0.0, "work_function_eV": 4.43, "binding_within_the_cluster_lifted_off_and_frozen_eV": 6.9, "binding_of_that_frozen_cluster_to_the_slab_eV": 12.77, "distance_to_its_periodic_image_ang": 9.4, "atoms_from_its_middle_ang": ["Pt 0.03 -0.03 0.66", "Pt -1.65 -1.62 -0.33", "Pt 1.62 1.65 -0.33"], "nearest_slab_atoms_ang": ["W 0.00 0.00 -1.87", "W -3.06 -3.02 -2.07", "W 3.02 3.06 -2.07", "W -2.98 -0.04 -1.97", "W 0.04 2.99 -1.97", "W -0.10 -3.00 -1.97", "W 3.00 0.10 -1.97", "N 1.55 -1.55 -1.82", "N -1.54 -4.57 -1.77", "N 4.57 1.54 -1.77", "N -4.60 -1.50 -1.79", "N 1.50 4.60 -1.79", "N -1.58 1.58 -1.78"]}, "heaped": {"shape": "planar", "raised_atoms": 1, "distances_between_neighbours_ang": [2.47, 2.47, 2.76], "each_atom's_nearest_in_the_slab_ang": ["N 2.14", "W 4.30", "N 2.13"], "heights_over_the_clean_slab's_highest_atom_but_H_ang": [1.67, 3.52, 1.67], "largest_move_of_a_slab_atom_but_H_ang": 0.19, "bader_charge_e": -0.83, "atoms'_Hirshfeld_moments_muB": [0.0, 0.0, 0.0], "moment_of_the_cell_muB": 0.0, "work_function_eV": 4.38, "binding_within_the_cluster_lifted_off_and_frozen_eV": 7.87, "binding_of_that_frozen_cluster_to_the_slab_eV": 8.28, "distance_to_its_periodic_image_ang": 10.3, "atoms_from_its_middle_ang": ["Pt -1.18 0.78 -0.62", "Pt 0.41 0.40 1.24", "Pt 0.77 -1.18 -0.62"], "nearest_slab_atoms_ang": ["N 0.69 -2.43 -2.35", "N -2.44 0.71 -2.34", "W 2.35 -0.68 -2.50", "W -0.70 2.36 -2.50", "W -0.86 -0.85 -2.68"]}, "reacted": {"shape": "planar", "distances_between_neighbours_ang": [2.67, 2.93], "each_atom's_nearest_in_the_slab_ang": ["W 2.61, W 2.67, W 2.70, W 2.77", "W 2.63, W 2.67, W 2.67, W 2.79", "N 2.05"], "heights_over_the_clean_slab's_highest_atom_but_H_ang": [1.35, 1.38, 1.12], "slab_bonds_parted": {"N–W": 3}, "largest_move_of_a_slab_atom_but_H_ang": 2.09, "bader_charge_e": -1.95, "atoms'_Hirshfeld_moments_muB": [0.0, 0.0, 0.0], "moment_of_the_cell_muB": 0.0, "work_function_eV": 4.48, "distance_to_its_periodic_image_ang": 9.2, "atoms_from_its_middle_ang": ["Pt 1.94 -1.06 0.07", "Pt -0.97 1.86 0.10", "Pt -0.97 -0.80 -0.16"], "nearest_slab_atoms_ang": ["N -0.99 -2.84 -0.20", "W -2.54 0.56 -1.62", "W 0.75 0.67 -1.49", "W 3.55 -2.48 -1.52", "W -2.36 3.46 -1.52", "W 0.49 -2.77 -1.44", "W 3.56 0.42 -1.62", "W 0.52 3.46 -1.63", "W -2.47 -2.78 -1.46", "W -0.96 -1.10 -3.41", "W 2.06 -1.06 -3.32", "N 2.13 -4.14 -1.35", "N -4.04 2.01 -1.35"]}}, "lone_adatom": {"binding_against_the_free_atom_eV": {"PBEsol": 6.84, "r²SCAN+rVV10": 6.59, "RPBE": 5.54}, "in_PBEsol": {"each_atom's_nearest_in_the_slab_ang": ["W 2.67, W 2.67, W 2.74, W 2.75"], "heights_over_the_clean_slab's_highest_atom_but_H_ang": [1.45], "largest_move_of_a_slab_atom_but_H_ang": 0.07, "bader_charge_e": -0.78, "atoms'_Hirshfeld_moments_muB": [0.0], "moment_of_the_cell_muB": 0.0, "work_function_eV": 4.15}}, "free_atom's_unpaired_electrons": {"PBEsol": 2.0, "r²SCAN+rVV10": 2.0, "RPBE": 2.0}, "bulk_metal_cohesive_energy_eV": {"PBEsol": 6.41, "r²SCAN+rVV10": 6.11, "RPBE": 4.83}, "clean_slab_in_PBEsol": {"work_function_eV": 4.0}, "other_runs": "Those of the lone adatom, the clean slab and the other references are in this pair's record of two atoms, and each smaller cluster's in its own.", "notes_on_the_results": {"doubts": ["With 3 Pt, a heaped structure that was about 1.0 eV lower on the rough settings didn't keep that form as it was relaxed further. So the heaped one that is left lies high, and the energies that would rest on it are left out.", "With 2 and 3 Pt a reacted structure lies lower in PBEsol, so the intact ones that the energies use are only metastable.", "The program questioned the state or energy of the free atom in PBEsol (fractionally_occupied_shell).", "The clean slab is magnetic in r²SCAN+rVV10, which may be an artefact, and the energies there include whatever of that magnetism the metal quenches."]}, "run_times": ["relaxations with a learned potential, and not DFT, 3 runs (99 atoms): 1 to 18 s each on one shared H100.", "search for a cluster's structures on the learned potential PET-MAD-S v1.6.0 (99 atoms): 641 s on 8 vCPUs (AMD EPYC).", "search for a cluster's structures on the learned potential PET-OMat-S v1.0.0 (99 atoms): 540 s on 8 vCPUs (AMD EPYC).", "PBEsol points of a first look at a cluster, in the DFT code, 8 runs (99 atoms): 87 to 216 s each on 8 vCPUs (AMD EPYC, AMD EPYC 9755, Intel Xeon).", "PBEsol points of a first look at a cluster (first steps chosen on PET-MAD-S v1.6.0, corrected to them), in the DFT code, 4 runs (99 atoms): 114 to 196 s each on 8 vCPUs (AMD EPYC, Intel Xeon).", "PBEsol points of a first look at a cluster (first steps chosen on PET-OMat-S v1.0.0, corrected to them), in the DFT code, 5 runs (99 atoms): 115 to 240 s each on 8 vCPUs (AMD EPYC, Intel Xeon).", "PBEsol points that relax a cluster (first steps chosen on PET-MAD-S v1.6.0, corrected to them), in the DFT code, 3 runs (99 atoms): 315 to 757 s each on 8 vCPUs (AMD EPYC, Intel Xeon).", "PBEsol points that relax a cluster (first steps chosen on PET-OMat-S v1.0.0, corrected to them), in the DFT code, 4 runs (99 atoms): 339 to 1,390 s each on 8 vCPUs (AMD EPYC 9755, Intel Xeon).", "PBEsol points that relax a cluster, with the search for lower states, in the DFT code, 3 runs (99 atoms): 540 to 1,556 s each on 32 vCPUs (AMD EPYC, AMD EPYC 9755).", "PBEsol points that relax a cluster, with the search for lower states (first steps chosen on PET-OMat-S v1.0.0, corrected to them), in the DFT code, 2 runs (99 atoms): 545 to 1,086 s each on 32 vCPUs (Intel Xeon).", "PBEsol points that relax a cluster, with the search for lower states (first steps chosen on PET-MAD-S v1.6.0, corrected to them), in the DFT code (99 atoms): 653 s on 32 vCPUs (Intel Xeon).", "r²SCAN+rVV10 points that relax a cluster, with the search for lower states, in the DFT code, 3 runs (99 atoms): 5,110 to 6,156 s each on 32 vCPUs (AMD EPYC 9755, Intel Xeon).", "RPBE points that relax a cluster, with the search for lower states, in the DFT code (99 atoms): 644 s on 32 vCPUs (Intel Xeon).", "PBEsol single points of a cluster lifted off its slab, with the search for lower states, in the DFT code, 2 runs (3 atoms): 70 to 97 s each on 8 vCPUs (AMD EPYC 9755, Intel Xeon).", "r²SCAN+rVV10 points that relax a cluster, with the search for lower states (first steps chosen on PET-OMat-S v1.0.0, corrected to them), in the DFT code (99 atoms): 6,404 s on 32 vCPUs (AMD EPYC 9755).", "RPBE points that relax a cluster, with the search for lower states (first steps chosen on PET-OMat-S v1.0.0, corrected to them), in the DFT code (99 atoms): 974 s on 32 vCPUs (Intel Xeon)."]}